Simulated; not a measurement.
{"reaction": "Al(CH3)2Cl + GeH3 → Al(CH3)2 + GeH3Cl", "what": "Abstraction in the gas: GeH3 takes Cl from Al.", "about": "One reaction of two uncharged molecules in the gas. The first is a precursor for atomic layer or chemical vapour deposition, a fragment of one or the product of its earlier exchanges, and the other a co-reactant, etchant, by-product or radical that it may meet. Such reactions run where doses overlap, and are only analogues of those on a surface. The reaction was listed by rule, so the same pair may react faster in another way, and its molecules may never have been made. Each is taken as a monomer, though some, such as BH3 and many of Al's, dimerise. Formulas show which atoms are joined, and no multiple bonds.", "method": {"program": "PySCF 2.15.1, in Gaussian basis sets with density fitting. Elements beyond Kr have scalar-relativistic core potentials, and lighter ones no relativity.", "search": "The learned potential OrbMol-v2 searched each molecule's shapes, conformers and spins. It sought the path from random guesses with the bonds half made, and by drawing the free molecules together, and followed each saddle down on both sides. Isomers of one complex are taken to interconvert freely.", "structures": "The lowest few forms of each molecule and the lowest path's saddles were relaxed in ωB97X-D3(BJ), in def2-TZVP with def2-SVP on C and H. So were that path's intermediates, and the reactants' complex and the deepest one where the potential binds them by over 34 kJ/mol, in one whole spin. That functional also gave the harmonic vibrations (by finite differences), the dipoles, the Mayer bond orders and the Hirshfeld charges, whose free atoms are spherical, spin-restricted Hartree–Fock ones.", "energies": "Single points on those structures in def2-TZVPD, with no counterpoise correction. ωB97M-V is the main method, and each molecule has the spin that is lowest in it. Open shells are unrestricted, and so is a singlet saddle, pair's complex or molecule with a partly filled d shell, where ωB97X-D3(BJ) finds that lower. Those states were tested for stability only in that functional, from which the others start. The d⁰ molecules of Cr, Ru and Os were tested too, unless a doubt says otherwise, but are taken as open shells only where all four functionals prefer that by 8 kJ/mol or more, since exact exchange favours it. Other singlet molecules are restricted and untested. r²SCAN has no exact exchange, and usually puts barriers too low. Spin–orbit coupling is left out, but for the levels of free O, OH and halogen atoms, which are from separate first-order PBE0 runs in our DFT code.", "CCSD(T)": "On restricted Hartree–Fock orbitals with a frozen core, in def2-TZVPP, plus MP2's change on going to def2-QZVPP. It isn't extrapolated to a complete basis. Transition metals' outer s and p shells, and the d shells of Ga to Br and In to I, are correlated in these valence bases with no counterpoise correction, which overbinds their saddles and complexes (by up to 26 kJ/mol, or 39%, in a few tests in MP2).", "thermal_terms": "Ideal gases at 1 bar, of rigid rotors with unscaled harmonic vibrations, each in one conformer. The entropy of modes under about 100 cm⁻¹ is damped by Grimme's formula. All the methods share these terms.", "rates": "Transition-state theory from the free reactants over each saddle, with Eckart's tunnelling. That is in series with their meeting, as hard spheres 5 Å across, and with the products' parting, by detailed balance with such a meeting (or for a single product, with its falling apart at kT/h). They're forward rates, in the limit of high pressure, with any complex in a steady state. An error of 10 kJ/mol changes one eightfold at 300 °C. The shared entropies' error can be tenfold too, and isn't in the spread."}, "known_errors": ["Against measurements on small molecules, ωB97M-V missed three of our five marks. Its reaction enthalpies are off by 7 kJ/mol on average (8%) in 27 cases with no transition metal, which passed, and by 20 (24%) in 14 with one, which missed. Its 16 rates of abstraction are off threefold on average, which passed. Its 12 other rates are off twentyfold, and their changes between like cases by 106%, which missed. The worst are its only two of transition metals: Ti(NMe2)4 with NH3 is ten million times too slow, for no known reason, and Fe(CO)4 with H2, which changes spin, 20,000 times too fast. Its 20 activation energies are off by 7 kJ/mol (42%), which missed. In that order CCSD(T), which lacks that Ti case, is off by 6%, 16%, elevenfold, eightfold and 21%. Four more cases have no calculated rate. Nearly all the rates are of silanes and germanes, and none is of Mo, W, Ru, Rh or Ir, nor of an exchange between centres, a silylation, an addition to an oxo or a transfer of O.", "In 47 random cases with a rate, most of them small, a separate search from other random starts gave one over ten times higher in 1 (2%), by 300,000 times, and over ten times lower in 2.", "DFT refines only the potential's lowest saddle for a stage, unless that fails. "], "molecules": {"Al(CH3)2Cl": {"spin": "singlet", "reacting_bonds": ["Al–Cl 2.11 Å, order 1.14"], "charges_e": ["Al +0.58"], "dipole_D": 2.18, "symmetry_number": 2}, "GeH3": {"spin": "doublet", "dipole_D": 0.02, "symmetry_number": 3}, "Al(CH3)2": {"spin": "doublet", "charges_e": ["Al +0.37"], "dipole_D": 0.54, "symmetry_number": 2}, "GeH3Cl": {"spin": "singlet", "reacting_bonds": ["Ge–Cl 2.15 Å, order 1.01"], "charges_e": ["Ge +0.33"], "dipole_D": 2.04, "symmetry_number": 3}}, "reaction_enthalpy_at_298_K_kJ_mol": {"ωB97M-V": 115.7, "PW6B95-D3(BJ)": 101.2, "PBE0-D3(BJ)": 97.9, "r²SCAN-D4": 105.4, "CCSD(T)": 107.3, "range": "17.8 kJ/mol, 17% of their mean size", "signs": "agree"}, "of_which_zero_point_kJ_mol": 4.8, "reaction_entropy_at_298_K_J_mol_K": -4.2, "ωB97M-V_reaction_free_energy_at_1_bar_kJ_mol": {"100 °C": 117.1, "200 °C": 117.4, "300 °C": 117.7, "400 °C": 117.9}, "paths": [{"whole_spin": "doublet", "tries": 72, "path": "The lowest found. A lower one may exist.", "stages": [{"no_barrier": "On the potential the free products can fall together into the reactants' complex with no barrier. ωB97X-D3(BJ) single points at 15 places on that approach, from +2 to -149 kJ/mol over those molecules in their lowest spins, show none over 4 kJ/mol, though one between two of them wouldn't show, and that functional and basis tend to bind more than ωB97M-V does."}], "lowest_complexes_found": [{"what": "the reactants' complex", "enthalpy_over_the_free_reactants_at_298_K_kJ_mol": {"ωB97M-V": -22.0, "PW6B95-D3(BJ)": -33.7, "PBE0-D3(BJ)": -35.5, "r²SCAN-D4": -35.1, "range": "13.5 kJ/mol, 43% of their mean size", "signs": "agree"}, "entropy_at_298_K_J_mol_K": -133.4, "parting": ["Al–Cl 2.14 Å, order 1.06"], "forming": ["Ge–Cl 3.46 Å, order 0.06"], "other_bonds_between_the_two": ["Al–Ge 2.77 Å, order 0.35"], "charge_on_the_first_reactants_atoms_e": -0.17, "spin_on_them": 0.32}]}], "rates": {"no_saddle": "The methods enter only by the reaction's free energy, so their agreement says nothing of the rate's error.", "°C": [100, 200, 300, 400], "log10_rate_constant_cm3_per_molecule_and_s": {"ωB97M-V": [-25.8, -22.4, -20.1, -18.5], "PW6B95-D3(BJ)": [-23.8, -20.8, -18.8, -17.3], "PBE0-D3(BJ)": [-23.3, -20.4, -18.5, -17.1], "r²SCAN-D4": [-24.4, -21.2, -19.1, -17.7], "CCSD(T)": [-24.7, -21.4, -19.3, -17.8], "range": [2.5, 2.0, 1.6, 1.4]}, "ωB97M-V_log10_chance_per_collision": [-16.4, -12.9, -10.7, -9.1], "ωB97M-V_limited_at_300_°C_by": "the products' parting, so this is only a ceiling, and the need to line up can make the real rate far lower"}, "run_times": ["search over shapes, conformers and spins, with the learned potential OrbMol-v2, 4 runs (4 to 10 atoms): 11 to 28 s each on 4 vCPUs (AMD EPYC, Intel Xeon).", "ωB97X-D3(BJ) relaxations and vibrations, and single points in four functionals, in PySCF, 4 runs (4 to 10 atoms): 32 to 219 s each on 4 vCPUs (AMD EPYC).", "search for a reaction's path, with the learned potential OrbMol-v2 (14 atoms): 269 s on 16 vCPUs (AMD EPYC).", "ωB97X-D3(BJ) single points along a path, in PySCF (14 atoms): 388 s on 8 vCPUs (AMD EPYC).", "ωB97X-D3(BJ) relaxation of a complex, its vibrations, and single points in four functionals, in PySCF (14 atoms): 702 s on 8 vCPUs (AMD EPYC).", "CCSD(T) in a triple-zeta basis, and MP2 in that and a quadruple-zeta one, in PySCF, 2 runs (9 to 10 atoms): 167 to 197 s each on 8 vCPUs (AMD EPYC).", "CCSD(T) in a triple-zeta basis, and MP2 in that and a quadruple-zeta one, in PySCF, 2 runs (4 to 5 atoms): 41 to 65 s each on 4 vCPUs (AMD EPYC)."]}